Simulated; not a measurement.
{"material": "P6₃/mmc MoSe₂(0001) on Pca2₁ Bi₂MoO₆(100)", "family": "junctions of semiconductors and insulators", "design": {"substrate": "Bi2MoO6", "film": "MoSe2", "fit": 1}, "method": "One abrupt interface between two stoichiometric slabs in vacuum, at 0 K, with the film strained to the substrate. Indices are on the axes of each space group's standard setting. Each crystal was relaxed beforehand in r²SCAN+rVV10 in VASP. The learned potential PET-MAD ranked its faces and endings, and with D3 chose the arrangement, and but for magnetic metals and some other magnets set the film's thinning and inner displacements and each slab's far face, which DFT holds as they are. r²SCAN+rVV10 in our DFT code (PAW, 480 eV, dipole correction) relaxed up to 6 Å on each side of the interface, and the same atoms of each slab alone, for up to three pairs of endings. The values are those of the pair with the highest work of separation less the cost of its two cuts, which is the potential's less what the bare slabs gain in DFT. Band edges are those of the unstrained bulk crystals in HSE06, plus any spin–orbit shift from r²SCAN in VASP, lined up by the atoms' potentials in each slab's middle, and followed to the interface along any field there.", "check_against_measurements": {"summary": "The valence offsets were compared with published measurements on 103 pairs, whatever face was measured, and the conduction offsets on 40, many of them derived from measured gaps. They were 0.91 and 0.93 eV off (root mean square). Half of the valence offsets were within 0.38 eV, but 19 missed by over 1 eV, and the worst by 3.9 eV. Sorted afterwards, those with a face that is said to be made neutral by a partly filled plane, or with a warning of a field, did no better than predicting no change, and those with a gap of over 6 eV were about 1.2 eV off. The work and the dipole are unchecked. About a fifth of the library was added after this comparison: most of its magnets, ordered alloys and semimetals, every crystal of over 24 atoms, and those with Pr, Nd or a noble gas.", "properties": {"valence offset": {"bar": "missed, with a mean error in a change of 0.92 eV, against a bar of 0.35 and 1.76 for predicting no change", "least_change_taken_as_resolved": "0.95 eV"}, "conduction offset": {"bar": "missed, with a mean error in a change of 0.70 eV, against a bar of 0.35 and 1.42 for predicting no change", "least_change_taken_as_resolved": "0.95 eV"}}}, "warnings": ["Only those faces of Bi₂MoO₆ that have small cells were tried, so it may have one of lower energy.", "Nothing tests how far the two crystals would react in time, or whether this interface could be grown. Other faces, endings or oxygen contents can give very different values."], "caution": "Some of these results are doubtful; see the notes after them.", "substrate": {"formula": "Bi2MoO6", "space_group": "Pca2_1", "lattice_lengths_A": [5.474, 16.184, 5.473], "face": "(100)", "cells_in_the_ending": 1, "outer_planes_before_relaxing": "O₃, O at 0.6 Å, Bi₂O₂ at 1.4 Å, Bi₂Mo₂ at 1.7 Å (the cut goes through a plane of O₆, and leaves it partly filled, with O₃)", "on_the_relaxed_bare_face": "each element's outermost atom lies at a depth of 0.0 Å for O, 0.9 Å for Bi and 1.1 Å for Mo", "hse06_gap_eV": 3.05, "r2scan_rvv10_gap_without_spin_orbit_coupling_eV": 2.25, "spin_orbit_coupling_included": true, "bare_ionisation_energy_eV": 7.92, "bare_electron_affinity_eV": 4.87}, "film": {"formula": "MoSe2", "space_group": "P6_3/mmc", "lattice_lengths_A": [3.31, 3.31, 13.126], "face": "(0001)", "cells_in_the_ending": 1, "outer_planes_before_relaxing": "Se, Mo at 1.7 Å", "on_the_relaxed_bare_face": "each element's outermost atom lies at a depth of 0.0 Å for Se and 1.7 Å for Mo", "note": "The lattice lengths are the unstrained crystal's, and the bare levels the strained film's.", "hse06_gap_eV": 1.4, "r2scan_rvv10_gap_without_spin_orbit_coupling_eV": 1.0, "spin_orbit_coupling_included": true, "bare_ionisation_energy_eV": 5.24, "bare_electron_affinity_eV": 3.84}, "fit": "10 cells of MoSe₂(0001) on 1 of Bi₂MoO₆(100), with [1-100] along [001], in 88.6 Å² and 246 atoms; the film is strained by −2.2% and −4.5% in the plane and +2.0% along its normal", "values": {"valence_offset_eV": 2.31, "conduction_offset_eV": 0.66, "work_of_separation_J_per_m2": 0.35, "shortest_distance_across_A": 2.98, "interface_dipole_eV": -0.37, "alignment": "staggered (type II), with the lower conduction edge in Bi₂MoO₆ and the higher valence edge in MoSe₂"}, "standard_errors": {"work_of_separation_J_per_m2": 0.01, "valence_offset_eV": 0.07, "conduction_offset_eV": 0.07, "interface_dipole_eV": 0.1, "shortest_distance_across_A": 0.01}, "definitions": {"valence_offset_eV": "The film's valence edge less the substrate's.", "conduction_offset_eV": "The film's conduction edge less the substrate's.", "work_of_separation_J_per_m2": "The energy to part the interface into two relaxed slabs, with the film still strained.", "shortest_distance_across_A": "The shortest distance between an atom of the substrate and one of the film.", "interface_dipole_eV": "How far joining raises the film's levels against the substrate's, from where a common vacuum level puts them.", "standard_errors": "Rough allowances for tied endings, a field in a slab, charge in r²SCAN's bands or a semimetal's gap on the k-mesh. They aren't statistical, and leave out the method's own error."}, "search": ["the learned potential PET-MAD, with D3's dispersion, relaxed 48 placings of 3 pairs of endings, and has a work of separation of 0.41 J/m² for this one", "Bi₂MoO₆ ends, before relaxing and in one cell of its face, in O₃, O at 0.6 Å, Bi₂O₂ at 1.4 Å, Bi₂Mo₂ at 1.7 Å (the cut goes through a plane of O₆, and leaves it partly filled, with O₃)", "MoSe₂ ends, before relaxing and in one cell of its face, in Se, Mo at 1.7 Å"], "other_endings": ["in the same DFT with Bi₂MoO₆ ending in another arrangement of the same planes, which ranks 0.02 J/m² behind: valence offset +2.17 eV, conduction offset +0.52 eV, dipole −0.17 eV and work of separation 0.33 J/m², with a bare ionisation energy of 7.58 eV for Bi₂MoO₆ and Se–O nearest across (its joined cell's furthest atom, of O, moved 0.85 Å)", "in the same DFT with Bi₂MoO₆ ending in O, BiO at 0.8 Å, BiMoO at 1.2 Å, O₅ at 2.4 Å (the cut goes through a plane of O₄, and leaves it partly filled, with O), which ranks 0.03 J/m² behind: valence offset +1.51 eV, conduction offset −0.13 eV, dipole −0.07 eV and work of separation 0.22 J/m², with a bare ionisation energy of 6.83 eV for Bi₂MoO₆ and Se–O nearest across (its joined cell's furthest atom, of O, moved 0.60 Å)", "another pair of endings ties with the first, in this ranking or in the potential's alone, so its values could have come first"], "bonding": "shortest distance across 2.98 Å (Se–O, the film's atom first); contacts within 1.17 times their covalent radii and 0.7 Å of both atoms' shortest: none", "structure": {"cell_A": [[5.473, 0.0, 0.0], [0.0, 16.184, 0.0], [0.0, 0.0, 60.48]], "symbols": "O O O O O O Bi Bi Mo Mo Bi Bi O O O O O O O O O O O O Bi Bi Mo Mo Bi Bi O O O O O O O O O O O O Bi Bi Mo Mo Bi Bi O O O O O O O O O O O O Bi Bi Mo Mo Bi Bi O O O O O O O O O O O O Bi Bi Mo Mo Bi Bi O O O O O O O O O O O O Bi Bi Mo Mo Bi Bi O O O O O O O O O O O O Bi Bi Mo Mo Bi Bi O O O O O O Se Mo Se Se Mo Se Se Mo Se Se Mo Se Se Mo Se Se Mo Se Se Mo Se Se Mo Se Se Mo Se Se Mo Se Se Mo Se Se Mo Se Se Mo Se Se Mo Se Se Mo Se Se Mo Se Se Mo Se Se Mo Se Se Mo Se Se Mo Se Se Mo Se Se Mo Se Se Mo Se Se Mo Se Se Mo Se Se Mo Se Se Mo Se Se Mo Se Se Mo Se Se Mo Se Se Mo Se Se Mo Se Se Mo Se Se Mo Se Se Mo Se Se Mo Se Se Mo Se Se Mo Se Se Mo Se Se Mo Se", "substrate_atoms": 126, "positions_from_the_learned_potential_A": [[1.62, 3.78, 7.68], [3.43, 8.18, 7.79], [3.71, 16.05, 7.88], [3.98, 12.14, 8.06], [0.82, 13.6, 8.36], [3.8, 5.36, 8.39], [2.83, 14.69, 9.21], [5.03, 7.14, 8.52], [2.66, 4.1, 8.99], [5.42, 12.18, 9.01], [2.8, 9.57, 9.3], [5.06, 1.06, 8.92], [0.51, 10.44, 8.95], [3.34, 2.44, 9.39], [1.56, 4.74, 10.23], [1.95, 12.26, 10.32], [1.49, 16.1, 10.21], [4.36, 8.05, 10.34], [1.63, 8.14, 10.43], [4.22, 16.12, 10.53], [4.72, 12.56, 10.64], [4.21, 4.49, 10.88], [0.53, 2.42, 11.25], [3.42, 10.36, 11.53], [2.56, 1.27, 11.61], [0.11, 9.26, 11.74], [2.84, 12.1, 11.82], [0.1, 4.11, 11.88], [2.72, 6.79, 11.88], [5.44, 14.88, 11.99], [0.62, 5.87, 12.29], [3.19, 13.9, 12.2], [1.51, 11.81, 12.95], [2.04, 3.73, 12.96], [1.53, 0.03, 13.1], [4.36, 8.11, 13.13], [1.61, 8.12, 13.23], [4.28, 0.02, 13.24], [4.77, 3.78, 13.43], [4.2, 11.85, 13.53], [0.51, 13.89, 14.19], [3.34, 5.83, 14.26], [2.75, 14.92, 14.45], [0.08, 6.83, 14.47], [2.84, 4.06, 14.51], [0.1, 12.13, 14.61], [2.81, 9.36, 14.66], [0.02, 1.27, 14.68], [0.6, 10.36, 14.86], [3.25, 2.29, 14.93], [1.47, 4.33, 15.6], [2.03, 12.4, 15.69], [1.55, 16.16, 15.88], [4.35, 8.06, 15.89], [1.61, 8.06, 15.97], [4.28, 16.16, 15.98], [4.77, 12.4, 16.17], [4.2, 4.33, 16.27], [0.51, 2.29, 16.93], [3.34, 10.36, 17.0], [2.75, 1.27, 17.19], [0.08, 9.36, 17.2], [2.84, 12.13, 17.25], [0.1, 4.06, 17.35], [2.81, 6.83, 17.39], [0.02, 14.92, 17.41], [0.6, 5.83, 17.6], [3.25, 13.89, 17.67], [1.47, 11.85, 18.33], [2.03, 3.78, 18.43], [1.55, 0.02, 18.62], [4.35, 8.12, 18.63], [1.61, 8.12, 18.71], [4.28, 0.02, 18.72], [4.77, 3.78, 18.91], [4.2, 11.85, 19.0], [0.51, 13.89, 19.66], [3.34, 5.83, 19.73], [2.75, 14.92, 19.92], [0.08, 6.83, 19.94], [2.84, 4.06, 19.99], [0.1, 12.13, 20.08], [2.81, 9.36, 20.13], [0.02, 1.27, 20.15], [0.6, 10.36, 20.34], [3.25, 2.29, 20.41], [1.47, 4.33, 21.07], [2.03, 12.4, 21.17], [1.53, 16.18, 21.32], [4.34, 8.02, 21.4], [1.63, 8.07, 21.47], [4.26, 16.16, 21.52], [4.77, 12.46, 21.65], [4.25, 4.37, 21.68], [0.47, 2.28, 22.43], [3.35, 10.31, 22.29], [2.69, 1.32, 22.57], [0.0, 9.38, 22.71], [2.86, 12.06, 22.71], [0.12, 4.09, 22.79], [2.87, 6.91, 22.83], [5.3, 14.89, 22.97], [0.7, 5.83, 23.09], [3.28, 13.76, 23.37], [1.52, 11.68, 23.76], [2.02, 3.62, 24.0], [1.5, 0.05, 24.04], [4.37, 8.06, 24.2], [1.63, 8.15, 24.22], [4.24, 0.04, 24.44], [4.72, 3.93, 24.3], [4.36, 11.41, 24.3], [0.6, 13.75, 25.21], [3.29, 5.73, 25.71], [2.41, 15.1, 25.61], [0.13, 6.65, 25.3], [2.72, 4.0, 25.62], [5.39, 12.09, 25.57], [2.38, 9.14, 25.98], [0.13, 1.48, 25.35], [1.03, 10.85, 26.27], [3.62, 2.61, 26.3], [1.28, 4.04, 26.58], [1.08, 0.17, 26.69], [0.86, 8.02, 26.78], [4.25, 12.42, 26.81], [3.1, 10.69, 52.8], [2.2, 9.07, 51.11], [3.1, 10.69, 49.42], [2.17, 9.07, 46.11], [3.07, 10.68, 44.41], [2.17, 9.07, 42.72], [3.09, 10.68, 39.41], [2.18, 9.06, 37.72], [3.09, 10.68, 36.02], [2.15, 9.06, 32.73], [3.07, 10.69, 31.05], [2.16, 9.08, 29.37], [3.1, 13.93, 52.8], [2.2, 12.31, 51.11], [3.1, 13.92, 49.42], [2.17, 12.3, 46.11], [3.07, 13.92, 44.41], [2.17, 12.3, 42.72], [3.09, 13.92, 39.41], [2.18, 12.3, 37.72], [3.09, 13.92, 36.02], [2.16, 12.3, 32.74], [3.07, 13.91, 31.06], [2.16, 12.31, 29.36], [0.36, 12.31, 52.8], [4.94, 10.69, 51.11], [0.36, 12.3, 49.42], [4.91, 10.68, 46.11], [0.34, 12.3, 44.41], [4.91, 10.69, 42.72], [0.35, 12.3, 39.41], [4.92, 10.68, 37.72], [0.35, 12.3, 36.02], [4.9, 10.67, 32.74], [0.33, 12.3, 31.05], [4.9, 10.68, 29.36], [3.1, 0.98, 52.8], [2.2, 15.54, 51.11], [3.1, 0.98, 49.42], [2.17, 15.54, 46.11], [3.07, 0.97, 44.41], [2.17, 15.54, 42.72], [3.09, 0.97, 39.41], [2.18, 15.53, 37.72], [3.09, 0.97, 36.02], [2.17, 15.54, 32.74], [3.07, 0.97, 31.04], [2.17, 15.52, 29.37], [0.36, 15.54, 52.8], [4.94, 13.92, 51.11], [0.36, 15.54, 49.42], [4.91, 13.92, 46.11], [0.34, 15.54, 44.41], [4.91, 13.92, 42.72], [0.35, 15.53, 39.41], [4.92, 13.91, 37.72], [0.35, 15.53, 36.02], [4.91, 13.92, 32.74], [0.33, 15.54, 31.05], [4.9, 13.93, 29.37], [3.1, 4.22, 52.8], [2.2, 2.6, 51.11], [3.1, 4.21, 49.42], [2.17, 2.59, 46.11], [3.07, 4.21, 44.41], [2.17, 2.59, 42.72], [3.09, 4.2, 39.41], [2.18, 2.59, 37.72], [3.09, 4.2, 36.02], [2.15, 2.59, 32.71], [3.05, 4.21, 31.02], [2.16, 2.57, 29.34], [0.36, 2.6, 52.8], [4.94, 0.98, 51.11], [0.36, 2.59, 49.42], [4.91, 0.97, 46.11], [0.34, 2.59, 44.41], [4.91, 0.98, 42.72], [0.35, 2.59, 39.41], [4.92, 0.97, 37.72], [0.35, 2.59, 36.02], [4.9, 0.98, 32.73], [0.32, 2.59, 31.02], [4.9, 0.97, 29.34], [3.1, 7.45, 52.8], [2.2, 5.83, 51.11], [3.1, 7.45, 49.42], [2.17, 5.83, 46.11], [3.07, 7.45, 44.41], [2.17, 5.83, 42.72], [3.09, 7.44, 39.41], [2.18, 5.82, 37.72], [3.09, 7.44, 36.02], [2.15, 5.81, 32.72], [3.05, 7.43, 31.04], [2.15, 5.83, 29.33], [0.36, 5.83, 52.8], [4.94, 4.21, 51.11], [0.36, 5.83, 49.42], [4.91, 4.21, 46.11], [0.34, 5.83, 44.41], [4.91, 4.21, 42.72], [0.35, 5.82, 39.41], [4.92, 4.2, 37.72], [0.35, 5.82, 36.02], [4.89, 4.21, 32.71], [0.31, 5.82, 31.02], [4.89, 4.2, 29.33], [0.36, 9.07, 52.8], [4.94, 7.45, 51.11], [0.36, 9.07, 49.42], [4.91, 7.45, 46.11], [0.34, 9.07, 44.41], [4.91, 7.45, 42.72], [0.35, 9.06, 39.41], [4.92, 7.44, 37.72], [0.35, 9.06, 36.02], [4.89, 7.43, 32.72], [0.31, 9.06, 31.04], [4.88, 7.44, 29.35]], "relaxed_positions_A": [[1.62, 3.78, 7.68], [3.43, 8.18, 7.79], [3.71, 16.05, 7.88], [3.98, 12.14, 8.06], [0.82, 13.6, 8.36], [3.8, 5.36, 8.39], [2.83, 14.69, 9.21], [5.03, 7.14, 8.52], [2.66, 4.1, 8.99], [5.42, 12.18, 9.01], [2.8, 9.57, 9.3], [5.06, 1.06, 8.92], [0.51, 10.44, 8.95], [3.34, 2.44, 9.39], [1.56, 4.74, 10.23], [1.95, 12.26, 10.32], [1.49, 16.1, 10.21], [4.36, 8.05, 10.34], [1.63, 8.14, 10.43], [4.22, 16.12, 10.53], [4.72, 12.56, 10.64], [4.21, 4.49, 10.88], [0.53, 2.42, 11.25], [3.42, 10.36, 11.53], [2.56, 1.27, 11.61], [0.11, 9.26, 11.74], [2.84, 12.1, 11.82], [0.1, 4.11, 11.88], [2.72, 6.79, 11.88], [5.44, 14.88, 11.99], [0.62, 5.87, 12.29], [3.19, 13.9, 12.2], [1.51, 11.81, 12.95], [2.04, 3.73, 12.96], [1.53, 0.03, 13.1], [4.36, 8.11, 13.13], [1.61, 8.12, 13.23], [4.28, 0.02, 13.24], [4.77, 3.78, 13.43], [4.2, 11.85, 13.53], [0.51, 13.89, 14.19], [3.34, 5.83, 14.26], [2.75, 14.92, 14.45], [0.08, 6.83, 14.47], [2.84, 4.06, 14.51], [0.1, 12.13, 14.61], [2.81, 9.36, 14.66], [0.02, 1.27, 14.68], [0.6, 10.36, 14.86], [3.25, 2.29, 14.93], [1.47, 4.33, 15.6], [2.03, 12.4, 15.69], [1.55, 16.16, 15.88], [4.35, 8.06, 15.89], [1.61, 8.06, 15.97], [4.28, 16.16, 15.98], [4.77, 12.4, 16.17], [4.2, 4.33, 16.27], [0.51, 2.29, 16.93], [3.34, 10.36, 17.0], [2.75, 1.27, 17.19], [0.08, 9.36, 17.2], [2.84, 12.13, 17.25], [0.1, 4.06, 17.35], [2.81, 6.83, 17.39], [0.02, 14.92, 17.41], [0.6, 5.83, 17.6], [3.25, 13.89, 17.67], [1.47, 11.85, 18.33], [2.03, 3.78, 18.43], [1.55, 0.02, 18.62], [4.35, 8.12, 18.63], [1.61, 8.12, 18.71], [4.28, 0.02, 18.72], [4.77, 3.78, 18.91], [4.2, 11.85, 19.0], [0.51, 13.89, 19.66], [3.34, 5.83, 19.73], [2.75, 14.92, 19.92], [0.08, 6.83, 19.94], [2.84, 4.06, 19.99], [0.1, 12.13, 20.08], [2.81, 9.36, 20.13], [0.02, 1.27, 20.15], [0.6, 10.36, 20.34], [3.25, 2.29, 20.41], [1.47, 4.33, 21.07], [2.03, 12.4, 21.17], [1.52, 16.16, 21.33], [4.34, 8.03, 21.39], [1.63, 8.07, 21.46], [4.26, 16.16, 21.5], [4.77, 12.45, 21.63], [4.22, 4.36, 21.67], [0.46, 2.29, 22.44], [3.35, 10.31, 22.3], [2.71, 1.28, 22.62], [-0.03, 9.38, 22.73], [2.84, 12.07, 22.72], [0.11, 4.1, 22.77], [2.83, 6.92, 22.84], [5.31, 14.92, 22.98], [0.66, 5.86, 23.02], [3.28, 13.76, 23.35], [1.49, 11.69, 23.75], [2.03, 3.72, 23.94], [1.5, 0.05, 24.06], [4.35, 8.07, 24.2], [1.62, 8.13, 24.24], [4.23, 0.1, 24.34], [4.73, 3.97, 24.3], [4.35, 11.44, 24.29], [0.64, 13.75, 25.24], [3.28, 5.72, 25.74], [2.31, 15.15, 25.73], [0.09, 6.64, 25.28], [2.71, 4.0, 25.59], [5.41, 12.08, 25.57], [2.34, 9.07, 26.07], [0.06, 1.53, 25.34], [1.03, 10.81, 26.23], [3.55, 2.51, 26.17], [1.26, 4.0, 26.53], [0.89, 0.16, 26.69], [0.76, 8.0, 26.78], [4.29, 12.38, 26.81], [3.01, 10.69, 52.76], [2.11, 9.07, 51.07], [3.01, 10.69, 49.38], [2.08, 9.07, 46.07], [2.98, 10.69, 44.38], [2.08, 9.07, 42.68], [3.0, 10.68, 39.38], [2.09, 9.07, 37.68], [3.0, 10.68, 35.99], [2.13, 9.07, 32.75], [3.04, 10.69, 31.06], [2.14, 9.07, 29.38], [3.01, 13.93, 52.76], [2.11, 12.31, 51.07], [3.01, 13.93, 49.38], [2.08, 12.31, 46.07], [2.98, 13.93, 44.38], [2.08, 12.31, 42.68], [3.0, 13.92, 39.38], [2.09, 12.3, 37.68], [3.0, 13.92, 35.99], [2.14, 12.3, 32.76], [3.05, 13.92, 31.06], [2.14, 12.31, 29.36], [0.27, 12.31, 52.76], [4.85, 10.69, 51.07], [0.27, 12.31, 49.38], [4.82, 10.69, 46.07], [0.25, 12.31, 44.38], [4.82, 10.69, 42.68], [0.26, 12.3, 39.38], [4.83, 10.68, 37.68], [0.26, 12.3, 35.99], [4.88, 10.68, 32.75], [0.31, 12.3, 31.05], [4.87, 10.68, 29.36], [3.01, 0.98, 52.76], [2.11, 15.55, 51.07], [3.01, 0.98, 49.38], [2.08, 15.55, 46.07], [2.98, 0.98, 44.38], [2.08, 15.55, 42.68], [3.0, 0.97, 39.38], [2.09, 15.54, 37.68], [3.0, 0.97, 35.99], [2.14, 15.54, 32.75], [3.04, 0.97, 31.05], [2.15, 15.53, 29.37], [0.27, 15.55, 52.76], [4.85, 13.93, 51.07], [0.27, 15.55, 49.38], [4.82, 13.93, 46.07], [0.25, 15.55, 44.38], [4.82, 13.93, 42.68], [0.26, 15.54, 39.38], [4.83, 13.92, 37.68], [0.26, 15.54, 35.99], [4.88, 13.92, 32.75], [0.31, 15.55, 31.05], [4.88, 13.93, 29.37], [3.01, 4.22, 52.76], [2.11, 2.6, 51.07], [3.01, 4.22, 49.38], [2.08, 2.6, 46.07], [2.98, 4.22, 44.38], [2.08, 2.6, 42.68], [3.0, 4.21, 39.38], [2.09, 2.59, 37.68], [3.0, 4.21, 35.99], [2.13, 2.59, 32.74], [3.03, 4.21, 31.04], [2.14, 2.58, 29.35], [0.27, 2.6, 52.76], [4.85, 0.98, 51.07], [0.27, 2.6, 49.38], [4.82, 0.98, 46.07], [0.25, 2.6, 44.38], [4.82, 0.98, 42.68], [0.26, 2.59, 39.38], [4.83, 0.97, 37.68], [0.26, 2.59, 35.99], [4.88, 0.98, 32.75], [0.3, 2.59, 31.04], [4.87, 0.97, 29.35], [3.01, 7.46, 52.76], [2.11, 5.84, 51.07], [3.01, 7.46, 49.38], [2.08, 5.84, 46.07], [2.98, 7.45, 44.38], [2.08, 5.84, 42.68], [3.0, 7.45, 39.38], [2.09, 5.83, 37.68], [3.0, 7.45, 35.99], [2.13, 5.82, 32.74], [3.03, 7.44, 31.06], [2.13, 5.83, 29.35], [0.27, 5.84, 52.76], [4.85, 4.22, 51.07], [0.27, 5.84, 49.38], [4.82, 4.22, 46.07], [0.25, 5.84, 44.38], [4.82, 4.22, 42.68], [0.26, 5.83, 39.38], [4.83, 4.21, 37.68], [0.26, 5.83, 35.99], [4.87, 4.21, 32.74], [0.3, 5.83, 31.04], [4.86, 4.21, 29.34], [0.27, 9.08, 52.76], [4.85, 7.46, 51.07], [0.27, 9.07, 49.38], [4.82, 7.45, 46.07], [0.25, 9.07, 44.38], [4.82, 7.46, 42.68], [0.26, 9.07, 39.38], [4.83, 7.45, 37.68], [0.26, 9.07, 35.99], [4.87, 7.44, 32.75], [0.29, 9.06, 31.05], [4.85, 7.44, 29.36]], "largest_force_eV_per_A": 0.05}, "notes_on_the_results": {"warnings": ["Bi₂MoO₆'s bare levels, and so the dipole, are those of its partly filled plane, and may be far from a real surface's. So may the line-up, where the crystals hardly bond.", "Alone, the slab of Bi₂MoO₆ has rearranged, moving an atom of O by 1.6 Å. Its bare levels are that slab's, and the work is measured against it."]}, "run_times": ["structure search with the learned potential PET-MAD and D3 (246 atoms): 1,271 s on 16 vCPUs (AMD EPYC).", "r²SCAN+rVV10 potentials and edges of a bulk crystal in our DFT code, 2 runs (6 to 36 atoms): 5 to 11 s each on 16 vCPUs (AMD EPYC).", "HSE06 band edges of a bulk crystal in our DFT code (36 atoms): 47 s on 60 vCPUs (AMD EPYC).", "HSE06 band edges of a bulk crystal in our DFT code (6 atoms): 9 s on 16 vCPUs (AMD EPYC).", "r²SCAN+rVV10 relaxation of a slab in our DFT code, 3 runs (246 atoms): 1,240 to 1,667 s each on 60 vCPUs (Intel Xeon).", "r²SCAN+rVV10 single point of a slab in our DFT code, 3 runs (246 atoms): 470 to 694 s each on 60 vCPUs (Intel Xeon).", "r²SCAN+rVV10 relaxation of a slab in our DFT code, 4 runs (120 to 126 atoms): 107 to 228 s each on 16 vCPUs (AMD EPYC, Intel Xeon).", "r²SCAN+rVV10 single point of a slab in our DFT code, 4 runs (120 to 126 atoms): 37 to 122 s each on 16 vCPUs (AMD EPYC, Intel Xeon)."]}